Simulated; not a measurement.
{"material": "I-42m Cu₂WS₄(001) on P-43m Cu₃NbSe₄(100)", "family": "junctions of semiconductors and insulators", "design": {"substrate": "Cu3NbSe4", "film": "Cu2WS4", "fit": 1}, "method": "One abrupt interface between two stoichiometric slabs in vacuum, at 0 K, with the film strained to the substrate. Indices are on the axes of each space group's standard setting. Each crystal was relaxed beforehand in r²SCAN+rVV10 in VASP. The learned potential PET-MAD ranked its faces and endings, and with D3 chose the arrangement, and but for magnetic metals and some other magnets set the film's thinning and inner displacements and each slab's far face, which DFT holds as they are. r²SCAN+rVV10 in our DFT code (PAW, 480 eV, dipole correction) relaxed up to 6 Å on each side of the interface, and the same atoms of each slab alone, for up to three pairs of endings. The values are those of the pair with the highest work of separation less the cost of its two cuts, which is the potential's less what the bare slabs gain in DFT. That pair's bare substrate is then looked up in a table, made once beforehand, of the slabs that this library's calculations relaxed for the same cut of that face. The lowest in the same cell and on the same k-mesh is taken, unless one on another mesh, or in a smaller cell that tiles this one, is clearly lower. Any with more paired anions is passed over. The table's slab is run as it stands, in this cell and on this k-mesh, and here it's 0.21 J/m² lower than the search's own. So the work of separation, the substrate's bare levels and the dipole are that slab's. The bare film is the search's own, and may not be its lowest. The film is then joined to that slab again, as it is wherever under 0.5 J/m² of work is left. On that build the new cell ends 0.13 J/m² above the first, so the first is reported, with none of its values from that build. The field that carries the joined cell's band edges to the interface is still fitted with the search's own slab. Band edges are those of the unstrained bulk crystals in HSE06, plus any spin–orbit shift, lined up by the atoms' potentials in each slab's middle, and followed to the interface along any field there. The spin–orbit shifts of Cu₃NbSe₄ and Cu₂WS₄ are from r²SCAN in VASP.", "check_against_measurements": {"summary": "The valence offsets were compared with published measurements on 103 pairs, whatever face was measured, and the conduction offsets on 40, many of them derived from measured gaps. They were 0.91 and 0.93 eV off (root mean square). Half of the valence offsets were within 0.38 eV, but 19 missed by over 1 eV, and the worst by 3.9 eV. Sorted afterwards, those with a face that is said to be made neutral by a partly filled plane, or with a warning of a field, did no better than predicting no change, and those with a gap of over 6 eV were about 1.2 eV off. The work and the dipole are unchecked. About a fifth of the library was added after this comparison: most of its magnets, ordered alloys and semimetals, every crystal of over 24 atoms, and those with Pr, Nd or a noble gas.", "properties": {"valence offset": {"bar": "missed, with a mean error in a change of 0.92 eV, against a bar of 0.35 and 1.76 for predicting no change", "least_change_taken_as_resolved": "0.95 eV"}, "conduction offset": {"bar": "missed, with a mean error in a change of 0.70 eV, against a bar of 0.35 and 1.42 for predicting no change", "least_change_taken_as_resolved": "0.95 eV"}}}, "known_limit": "Our DFT code often warns that a k-mesh, which is shifted off Γ, lacks the crystal's symmetry. For 107 bulk crystals with that warning, the HSE06 gaps were within 0.1 eV of VASP's. Its effect on the slabs is untested.", "warnings": ["Nothing tests how far the two crystals would react in time, or whether this interface could be grown. Other faces, endings or oxygen contents can give very different values."], "caution": "Some of these results are doubtful; see the notes after them.", "substrate": {"formula": "Cu3NbSe4", "space_group": "P-43m", "lattice_lengths_A": [5.622, 5.622, 5.622], "face": "(100)", "cells_in_the_ending": 2, "outer_planes_before_relaxing": "Cu, Se₄ at 1.4 Å, Cu₄Nb₂ at 2.8 Å", "on_the_relaxed_bare_face": "each element's outermost atom lies at a depth of 0.0 Å for Se, 1.4 Å for Cu and 1.4 Å for Nb", "hse06_gap_eV": 2.15, "r2scan_rvv10_gap_without_spin_orbit_coupling_eV": 1.51, "spin_orbit_coupling_included": true, "bare_ionisation_energy_eV": 6.2, "bare_electron_affinity_eV": 4.06}, "film": {"formula": "Cu2WS4", "space_group": "I-42m", "lattice_lengths_A": [5.397, 5.397, 10.104], "face": "(001)", "cells_in_the_ending": 1, "outer_planes_before_relaxing": "S₂, Cu₂W at 1.3 Å, S₂ at 2.6 Å", "on_the_relaxed_bare_face": "each element's outermost atom lies at a depth of 0.0 Å for S, 1.2 Å for W and 1.2 Å for Cu", "note": "The lattice lengths are the unstrained crystal's, and the bare levels the strained film's.", "hse06_gap_eV": 2.3, "r2scan_rvv10_gap_without_spin_orbit_coupling_eV": 1.61, "spin_orbit_coupling_included": true, "bare_ionisation_energy_eV": 6.26, "bare_electron_affinity_eV": 3.95}, "fit": "2 cells of Cu₂WS₄(001) on 2 of Cu₃NbSe₄(100), with [110] along [011], in 63.2 Å² and 120 atoms; the film is strained by +4.2% and +4.2% in the plane and −4.7% along its normal", "values": {"valence_offset_eV": -1.14, "conduction_offset_eV": -0.99, "work_of_separation_J_per_m2": 0.46, "shortest_distance_across_A": 2.3, "interface_dipole_eV": -1.09, "alignment": "staggered (type II), with the lower conduction edge in Cu₂WS₄ and the higher valence edge in Cu₃NbSe₄"}, "standard_errors": {}, "definitions": {"valence_offset_eV": "The film's valence edge less the substrate's.", "conduction_offset_eV": "The film's conduction edge less the substrate's.", "work_of_separation_J_per_m2": "The energy to part the interface into two relaxed slabs, with the film still strained.", "shortest_distance_across_A": "The shortest distance between an atom of the substrate and one of the film.", "interface_dipole_eV": "How far joining raises the film's levels against the substrate's, from where a common vacuum level puts them."}, "search": ["the learned potential PET-MAD, with D3's dispersion, relaxed 32 placings, and has a work of separation of 0.75 J/m² for this one, against its own bare slabs", "Cu₃NbSe₄(100) is made neutral by a partly filled outer plane, and ends, before relaxing and in 2 cells of its face, in Cu, Se₄ at 1.4 Å, Cu₄Nb₂ at 2.8 Å", "Cu₂WS₄ ends, before relaxing and in one cell of its face, in S₂, Cu₂W at 1.3 Å, S₂ at 2.6 Å"], "other_endings": [], "bonding": "shortest distance across 2.30 Å (S–Cu, the film's atom first); contacts within 1.17 times their covalent radii and 0.7 Å of both atoms' shortest: S–Cu 3.2 per nm² at 2.30 Å, W–Cu 1.6 per nm² at 2.67 Å", "structure": {"cell_A": [[5.622, 5.622, 0.0], [-5.622, 5.622, 0.0], [0.0, 0.0, 53.76]], "symbols": "Cu Se Se Se Se Cu Cu Nb Cu Cu Nb Se Se Se Se Cu Cu Se Se Se Se Cu Cu Nb Cu Cu Nb Se Se Se Se Cu Cu Se Se Se Se Cu Cu Nb Cu Cu Nb Se Se Se Se Cu Cu Se Se Se Se Cu Cu Nb Cu Cu Nb Se Se Se Se Cu S S Cu Cu W S S S S Cu Cu W S S S S Cu Cu W S S S S Cu Cu W S S S S Cu Cu W S S S S Cu Cu W S S S S Cu Cu W S S S S Cu Cu W S S", "substrate_atoms": 64, "positions_from_the_learned_potential_A": [[2.8, 2.81, 6.63], [-1.38, 9.87, 7.76], [1.37, 1.38, 7.76], [-1.38, 4.24, 7.74], [1.38, 7.0, 7.74], [0.01, 8.38, 9.16], [2.76, 5.63, 9.16], [2.81, 2.81, 9.21], [-0.01, 2.86, 9.16], [-2.77, 5.61, 9.16], [2.81, 8.43, 9.07], [1.39, 4.22, 10.6], [-1.4, 7.01, 10.6], [1.41, 9.83, 10.53], [4.21, 7.03, 10.53], [2.81, 2.81, 11.96], [2.81, 8.43, 11.96], [-1.4, 9.85, 13.35], [1.4, 1.4, 13.35], [-1.4, 4.23, 13.35], [1.4, 7.02, 13.35], [0.0, 8.43, 14.77], [2.81, 5.62, 14.77], [2.81, 2.81, 14.77], [0.0, 2.81, 14.77], [-2.81, 5.62, 14.77], [2.81, 8.43, 14.77], [1.4, 4.23, 16.18], [-1.4, 7.02, 16.18], [-4.23, 4.23, 16.18], [-1.4, 1.4, 16.18], [2.81, 2.81, 17.58], [2.81, 8.43, 17.58], [-1.4, 9.85, 18.98], [1.4, 1.4, 18.98], [-1.4, 4.23, 18.98], [1.4, 7.02, 18.98], [0.0, 8.43, 20.39], [2.81, 5.62, 20.39], [2.81, 2.81, 20.39], [0.0, 2.81, 20.39], [-2.81, 5.62, 20.39], [2.81, 8.43, 20.39], [1.4, 4.23, 21.8], [-1.4, 7.02, 21.8], [-4.23, 4.23, 21.8], [-1.4, 1.4, 21.8], [-2.81, 8.43, 23.22], [-2.81, 2.81, 23.17], [-1.4, 9.83, 24.61], [-4.21, 7.02, 24.6], [-1.39, 4.22, 24.54], [1.4, 7.02, 24.54], [-0.01, 8.39, 25.98], [2.77, 5.61, 25.97], [-2.81, 8.43, 26.06], [0.01, 2.84, 25.97], [-2.77, 5.63, 25.97], [2.81, 8.43, 25.95], [1.37, 4.24, 27.38], [-1.38, 6.99, 27.38], [1.39, 9.85, 27.35], [4.23, 7.01, 27.35], [2.81, 8.43, 28.73], [1.31, 9.91, 47.13], [4.3, 6.92, 47.13], [0.0, 2.8, 45.88], [2.81, 5.61, 45.88], [-0.01, 11.23, 45.9], [-4.32, 6.92, 44.65], [-1.32, 9.91, 44.66], [4.12, 7.1, 42.25], [1.49, 9.73, 42.25], [2.81, 5.61, 41.02], [-0.01, 2.79, 41.02], [2.81, 8.42, 41.02], [-1.5, 9.73, 39.79], [-4.13, 7.1, 39.79], [1.31, 9.91, 37.44], [4.3, 6.92, 37.44], [-0.0, 2.8, 36.21], [2.81, 5.6, 36.21], [-0.01, 11.23, 36.21], [-4.31, 6.92, 34.98], [-1.32, 9.91, 34.98], [4.14, 7.09, 32.58], [1.47, 9.76, 32.58], [2.84, 5.61, 31.32], [0.0, 2.77, 31.33], [2.81, 8.42, 31.4], [-1.49, 9.75, 30.07], [-4.14, 7.1, 30.07], [1.31, 4.29, 47.13], [-1.32, 6.92, 47.13], [0.0, 8.42, 45.88], [-2.82, 5.61, 45.88], [-0.01, 5.6, 45.9], [1.31, 6.92, 44.65], [-1.32, 4.29, 44.66], [-1.5, 7.1, 42.25], [1.49, 4.11, 42.25], [-2.81, 5.61, 41.02], [-0.01, 8.41, 41.02], [-2.82, 8.42, 41.02], [-1.5, 4.11, 39.79], [1.49, 7.1, 39.79], [1.31, 4.29, 37.44], [-1.32, 6.92, 37.44], [-0.0, 8.42, 36.21], [-2.82, 5.6, 36.21], [-0.01, 5.61, 36.21], [1.32, 6.92, 34.98], [-1.32, 4.29, 34.98], [-1.51, 7.11, 32.54], [1.49, 4.11, 32.54], [-2.85, 5.62, 31.33], [-0.0, 8.45, 31.33], [-2.81, 8.43, 31.29], [-1.49, 4.12, 30.1], [1.49, 7.11, 30.09]], "relaxed_positions_A": [[2.8, 2.81, 6.63], [-1.38, 9.87, 7.76], [1.37, 1.38, 7.76], [-1.38, 4.24, 7.74], [1.38, 7.0, 7.74], [0.01, 8.38, 9.16], [2.76, 5.63, 9.16], [2.81, 2.81, 9.21], [-0.01, 2.86, 9.16], [-2.77, 5.61, 9.16], [2.81, 8.43, 9.07], [1.39, 4.22, 10.6], [-1.4, 7.01, 10.6], [1.41, 9.83, 10.53], [4.21, 7.03, 10.53], [2.81, 2.81, 11.96], [2.81, 8.43, 11.96], [-1.4, 9.85, 13.35], [1.4, 1.4, 13.35], [-1.4, 4.23, 13.35], [1.4, 7.02, 13.35], [0.0, 8.43, 14.77], [2.81, 5.62, 14.77], [2.81, 2.81, 14.77], [0.0, 2.81, 14.77], [-2.81, 5.62, 14.77], [2.81, 8.43, 14.77], [1.4, 4.23, 16.18], [-1.4, 7.02, 16.18], [-4.23, 4.23, 16.18], [-1.4, 1.4, 16.18], [2.81, 2.81, 17.58], [2.81, 8.43, 17.58], [-1.4, 9.85, 18.98], [1.4, 1.4, 18.98], [-1.4, 4.23, 18.98], [1.4, 7.02, 18.98], [0.0, 8.43, 20.39], [2.81, 5.62, 20.39], [2.81, 2.81, 20.39], [0.0, 2.81, 20.39], [-2.81, 5.62, 20.39], [2.81, 8.43, 20.39], [1.4, 4.23, 21.8], [-1.4, 7.02, 21.8], [-4.23, 4.23, 21.8], [-1.4, 1.4, 21.8], [-2.81, 8.43, 23.22], [-2.81, 2.81, 23.17], [-1.41, 9.84, 24.62], [-4.22, 7.03, 24.61], [-1.39, 4.22, 24.54], [1.39, 7.01, 24.54], [-0.01, 8.38, 25.98], [2.76, 5.61, 25.98], [-2.81, 8.43, 26.08], [0.01, 2.86, 25.98], [-2.76, 5.63, 25.98], [2.81, 8.43, 25.94], [1.37, 4.24, 27.41], [-1.38, 6.99, 27.41], [1.39, 9.85, 27.36], [4.23, 7.01, 27.36], [2.81, 8.43, 28.73], [1.31, 9.92, 47.1], [4.3, 6.92, 47.1], [-0.0, 2.8, 45.85], [2.8, 5.61, 45.85], [-0.01, 11.23, 45.87], [-4.32, 6.92, 44.62], [-1.32, 9.92, 44.63], [4.12, 7.1, 42.22], [1.49, 9.74, 42.22], [2.81, 5.61, 40.99], [-0.01, 2.8, 40.99], [2.81, 8.42, 40.99], [-1.5, 9.74, 39.77], [-4.13, 7.11, 39.76], [1.31, 9.91, 37.41], [4.3, 6.93, 37.41], [-0.0, 2.8, 36.18], [2.81, 5.61, 36.18], [-0.01, 11.23, 36.18], [-4.31, 6.93, 34.95], [-1.32, 9.92, 34.95], [4.14, 7.09, 32.58], [1.47, 9.76, 32.58], [2.84, 5.6, 31.31], [0.01, 2.77, 31.32], [2.81, 8.43, 31.4], [-1.5, 9.74, 30.05], [-4.13, 7.11, 30.05], [1.31, 4.29, 47.1], [-1.32, 6.92, 47.1], [-0.0, 8.43, 45.85], [-2.82, 5.61, 45.85], [-0.01, 5.61, 45.87], [1.3, 6.92, 44.62], [-1.32, 4.3, 44.63], [-1.5, 7.1, 42.22], [1.49, 4.12, 42.22], [-2.82, 5.61, 40.99], [-0.01, 8.42, 40.99], [-2.82, 8.42, 40.99], [-1.5, 4.12, 39.77], [1.49, 7.11, 39.76], [1.31, 4.29, 37.41], [-1.32, 6.93, 37.41], [-0.0, 8.43, 36.18], [-2.82, 5.61, 36.18], [-0.01, 5.61, 36.18], [1.32, 6.93, 34.95], [-1.32, 4.3, 34.95], [-1.5, 7.11, 32.54], [1.49, 4.12, 32.54], [-2.85, 5.63, 31.32], [-0.02, 8.46, 31.31], [-2.82, 8.43, 31.29], [-1.51, 4.11, 30.09], [1.5, 7.12, 30.09]], "largest_force_eV_per_A": 0.034}, "notes_on_the_results": {"warnings": ["Cu₃NbSe₄'s bare levels, and so the dipole, are those of its partly filled plane, and may be far from a real surface's. So may the line-up, where the crystals hardly bond.", "In the slab of Cu₂WS₄, the elements' potentials have shifted from the bulk's by amounts that differ by 0.57 eV, and their mean places its edges.", "Alone, the slab of Cu₃NbSe₄ has rearranged, moving an atom of Cu by 4.0 Å. Its bare levels are that slab's, and the work is measured against it.", "The comparison with measurements had each search's own bare slabs and joined cell, so it doesn't test a work that is found this way."]}, "run_times": ["structure search with the learned potential PET-MAD and D3 (120 atoms): 209 s on 16 vCPUs (AMD EPYC).", "r²SCAN+rVV10 potentials and edges of a bulk crystal in our DFT code, 2 runs (7 to 8 atoms): 6 to 9 s each on 16 vCPUs (AMD EPYC).", "HSE06 band edges of a bulk crystal in our DFT code, 2 runs (7 to 8 atoms): 12 to 23 s each on 16 vCPUs (AMD EPYC).", "r²SCAN+rVV10 relaxation of a slab in our DFT code, 3 runs (56 to 120 atoms): 26 to 224 s each on 16 vCPUs (AMD EPYC, Intel Xeon).", "r²SCAN+rVV10 single point of a slab in our DFT code, 3 runs (56 to 120 atoms): 46 to 303 s each on 16 vCPUs (AMD EPYC).", "r²SCAN+rVV10 single point of the table's slab in our DFT code (64 atoms): 110 s on 16 vCPUs (Intel Xeon).", "r²SCAN+rVV10 single point of a slab in our DFT code, 2 runs (120 atoms): 182 to 333 s each on 16 vCPUs (Intel Xeon).", "r²SCAN+rVV10 single point of a slab in our DFT code, 2 runs (56 to 64 atoms): 77 to 147 s each on 8 vCPUs (AMD EPYC, Intel Xeon).", "potentials and band edges of a bulk crystal in our DFT code, in r²SCAN+rVV10, 2 runs (7 to 8 atoms): 4 to 10 s each on 16 vCPUs (AMD EPYC, Intel Xeon).", "search of a film's placings with the learned potential PET-MAD and D3 (120 atoms): 82 s on 16 vCPUs (AMD EPYC).", "r²SCAN+rVV10 relaxation of a slab in our DFT code (120 atoms): 203 s on 16 vCPUs (Intel Xeon).", "HSE06 band edges of Cu₃NbSe₄, at listed points and over the zone, in our DFT code (8 atoms): 19 s on 16 vCPUs (AMD EPYC).", "HSE06 band edges of Cu₂WS₄, at listed points and over the zone, in our DFT code (7 atoms): 15 s on 16 vCPUs (AMD EPYC)."]}